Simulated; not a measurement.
{"reaction": "PtH(MeCp)(CH3)2 + BH3 → PtH2(MeCp)(CH3) + BH2CH3", "what": "Exchange of ligands in the gas: CH3 on Pt changes places with H on the B of BH3.", "abbreviations": {"MeCp": "methylcyclopentadienyl, C6H7"}, "about": "One reaction of two uncharged molecules in the gas. The first is a precursor for atomic layer or chemical vapour deposition, a fragment of one or the product of its earlier exchanges, and the other a co-reactant, etchant, by-product or radical that it may meet. Such reactions run where doses overlap, and are only analogues of those on a surface. The reaction was listed by rule, so the same pair may react faster in another way, and its molecules may never have been made. Each is taken as a monomer, though some, such as BH3 and many of Al's, dimerise. Formulas show which atoms are joined, and no multiple bonds.", "method": {"program": "PySCF 2.15.1, in Gaussian basis sets with density fitting. Elements beyond Kr have scalar-relativistic core potentials, and lighter ones no relativity.", "search": "The learned potential OrbMol-v2 searched each molecule's shapes, conformers and spins. It sought the path from random guesses with the bonds half made, and by drawing the free molecules together, and followed each saddle down on both sides. Isomers of one complex are taken to interconvert freely.", "structures": "The lowest few forms of each molecule and the lowest path's saddles were relaxed in ωB97X-D3(BJ), in def2-TZVP with def2-SVP on C and H. So were that path's intermediates, and the reactants' complex and the deepest one where the potential binds them by over 34 kJ/mol, in one whole spin. That functional also gave the harmonic vibrations (by finite differences), the dipoles, the Mayer bond orders and the Hirshfeld charges, whose free atoms are spherical, spin-restricted Hartree–Fock ones.", "energies": "Single points on those structures in def2-TZVPD, with no counterpoise correction. ωB97M-V is the main method, and each molecule has the spin that is lowest in it. Open shells are unrestricted, and so is a singlet saddle, pair's complex or molecule with a partly filled d shell, where ωB97X-D3(BJ) finds that lower. Those states were tested for stability only in that functional, from which the others start. The d⁰ molecules of Cr, Ru and Os were tested too, unless a doubt says otherwise, but are taken as open shells only where all four functionals prefer that by 8 kJ/mol or more, since exact exchange favours it. Other singlet molecules are restricted and untested. r²SCAN has no exact exchange, and usually puts barriers too low. Spin–orbit coupling is left out, but for the levels of free O, OH and halogen atoms, which are from separate first-order PBE0 runs in our DFT code.", "thermal_terms": "Ideal gases at 1 bar, of rigid rotors with unscaled harmonic vibrations, each in one conformer. The entropy of modes under about 100 cm⁻¹ is damped by Grimme's formula. All the methods share these terms.", "rates": "Transition-state theory from the free reactants over each saddle, with Eckart's tunnelling. That is in series with their meeting, as hard spheres 5 Å across, and with the products' parting, by detailed balance with such a meeting (or for a single product, with its falling apart at kT/h). They're forward rates, in the limit of high pressure, with any complex in a steady state. An error of 10 kJ/mol changes one eightfold at 300 °C. The shared entropies' error can be tenfold too, and isn't in the spread."}, "known_errors": ["Against measurements on small molecules, ωB97M-V missed three of our five marks. Its reaction enthalpies are off by 7 kJ/mol on average (8%) in 27 cases with no transition metal, which passed, and by 20 (24%) in 14 with one, which missed. Its 16 rates of abstraction are off threefold on average, which passed. Its 12 other rates are off twentyfold, and their changes between like cases by 106%, which missed. The worst are its only two of transition metals: Ti(NMe2)4 with NH3 is ten million times too slow, for no known reason, and Fe(CO)4 with H2, which changes spin, 20,000 times too fast. Its 20 activation energies are off by 7 kJ/mol (42%), which missed. In that order CCSD(T), which lacks that Ti case, is off by 6%, 16%, elevenfold, eightfold and 21%. Four more cases have no calculated rate. Nearly all the rates are of silanes and germanes, and none is of Mo, W, Ru, Rh or Ir, nor of an exchange between centres, a silylation, an addition to an oxo or a transfer of O.", "In 47 random cases with a rate, most of them small, a separate search from other random starts gave one over ten times higher in 1 (2%), by 300,000 times, and over ten times lower in 2.", "DFT refines only the potential's lowest saddle for a stage, unless that fails. "], "molecules": {"PtH(MeCp)(CH3)2": {"spin": "singlet", "reacting_bonds": ["Pt–C 2.06 Å, order 0.92"], "charges_e": ["Pt +0.41"], "dipole_D": 1.85, "symmetry_number": 1}, "BH3": {"spin": "singlet", "reacting_bonds": ["B–H 1.20 Å, order 0.98"], "charges_e": ["B +0.18"], "dipole_D": 0.0, "symmetry_number": 6}, "PtH2(MeCp)(CH3)": {"spin": "singlet", "reacting_bonds": ["Pt–H 1.55 Å, order 0.87"], "charges_e": ["Pt +0.34"], "dipole_D": 2.11, "symmetry_number": 1}, "BH2CH3": {"spin": "singlet", "reacting_bonds": ["B–C 1.56 Å, order 1.16"], "charges_e": ["B +0.18"], "dipole_D": 0.71, "symmetry_number": 1}}, "reaction_enthalpy_at_298_K_kJ_mol": {"ωB97M-V": -78.9, "PW6B95-D3(BJ)": -77.1, "PBE0-D3(BJ)": -80.6, "r²SCAN-D4": -79.4, "range": "3.5 kJ/mol, 4% of their mean size", "signs": "agree"}, "of_which_zero_point_kJ_mol": 2.3, "reaction_entropy_at_298_K_J_mol_K": 17.4, "ωB97M-V_reaction_free_energy_at_1_bar_kJ_mol": {"100 °C": -85.6, "200 °C": -87.6, "300 °C": -89.6, "400 °C": -91.7}, "paths": [{"whole_spin": "singlet", "tries": 176, "path": "The lowest found. A lower one may exist.", "stages": [{"saddle_between": "the reactants' complex and an intermediate with both the old and the new bonds, by descents in DFT", "imaginary_mode_cm-1": "254i", "enthalpy_over_the_free_reactants_at_298_K_kJ_mol": {"ωB97M-V": 68.5, "PW6B95-D3(BJ)": 58.4, "PBE0-D3(BJ)": 53.4, "r²SCAN-D4": 48.3, "range": "20.2 kJ/mol, 35% of their mean size", "signs": "agree"}, "of_which_zero_point_kJ_mol": 8.8, "entropy_at_298_K_J_mol_K": -146.8, "parting": ["Pt–C 2.09 Å, order 0.80", "B–H 1.21 Å, order 0.86"], "forming": ["Pt–H 2.14 Å, order 0.07", "B–C 2.36 Å, order 0.22"], "other_bonds_between_the_two": ["Pt–B 2.59 Å, order 0.14"], "charge_on_the_first_reactants_atoms_e": 0.17, "structure_Å": "Pt 0.00 0.00 0.00; C -1.63 0.64 -1.14; H -1.88 0.20 -2.13; H -2.52 0.47 -0.51; H -1.51 1.71 -1.35; C 0.01 1.88 0.79; H -0.95 2.05 1.30; H 0.13 2.63 0.00; H 0.84 1.97 1.50; C -2.42 -1.80 1.79; H -2.92 -2.07 0.85; H -2.86 -0.86 2.15; H -2.66 -2.59 2.53; C -0.94 -1.66 1.61; C -0.10 -0.68 2.18; H -0.43 0.13 2.83; C 1.24 -0.89 1.70; H 2.13 -0.36 2.04; C 1.23 -2.17 1.02; H 2.10 -2.64 0.55; C -0.07 -2.63 0.95; H -0.43 -3.50 0.41; H 0.85 0.67 -1.09; B -0.66 -1.25 -2.17; H -0.38 -0.74 -3.21; H -1.65 -1.91 -2.05; H 0.28 -1.54 -1.46"}], "lowest_complexes_found": [{"what": "the reactants' complex", "enthalpy_over_the_free_reactants_at_298_K_kJ_mol": {"ωB97M-V": -40.6, "PBE0-D3(BJ)": -56.7, "r²SCAN-D4": -56.8, "range": "16.2 kJ/mol, 32% of their mean size", "signs": "agree"}, "entropy_at_298_K_J_mol_K": -150.5, "parting": ["Pt–C 2.06 Å, order 0.96", "B–H 1.20 Å, order 0.98"], "forming": ["Pt–H 2.86 Å, order 0.00", "B–C 3.15 Å, order 0.00"], "other_bonds_between_the_two": ["Pt–B 2.59 Å, order 0.20", "H–B 1.48 Å, order 0.32"], "charge_on_the_first_reactants_atoms_e": 0.35}]}], "rates": {"°C": [100, 200, 300, 400], "log10_rate_constant_cm3_per_molecule_and_s": {"ωB97M-V": [-23.7, -21.6, -20.1, -19.1], "PW6B95-D3(BJ)": [-22.3, -20.4, -19.2, -18.3], "PBE0-D3(BJ)": [-21.6, -19.9, -18.8, -17.9], "r²SCAN-D4": [-20.9, -19.3, -18.3, -17.5], "range": [2.8, 2.3, 1.8, 1.6]}, "ωB97M-V_log10_chance_per_collision": [-14.5, -12.4, -11.0, -10.0], "ωB97M-V_limited_at_300_°C_by": "a saddle", "ωB97M-V_tunnelling_factor_at_the_highest_saddle": [1.0, 1.0, 1.0, 1.0]}, "doubts": ["Some of these results are doubtful; see the notes after them."], "notes_on_the_results": {"doubts": ["A complex didn't converge in PW6B95-D3(BJ).", "DFT didn't confirm the potential's lowest saddle for a stage of the singlet path, so the one given is from its next, which was up to 39 kJ/mol higher.", "In DFT the singlet path stops at an intermediate, and the rest of the way wasn't followed, so a higher saddle may have been missed."]}, "run_times": ["search over shapes, conformers and spins, with the learned potential OrbMol-v2, 4 runs (4 to 23 atoms): 12 to 124 s each on 4 vCPUs (AMD EPYC, Intel Xeon).", "ωB97X-D3(BJ) relaxations and vibrations, and single points in four functionals, in PySCF, 2 runs (20 to 23 atoms): 1,893 to 2,024 s each on 8 vCPUs (AMD EPYC, Intel Xeon).", "ωB97X-D3(BJ) relaxations and vibrations, and single points in four functionals, in PySCF, 2 runs (4 to 7 atoms): 14 to 70 s each on 4 vCPUs (AMD EPYC, Intel Xeon).", "search for a reaction's path, with the learned potential OrbMol-v2, 2 runs (27 atoms): 959 to 1,962 s each on 16 vCPUs (AMD EPYC, Intel Xeon).", "ωB97X-D3(BJ) saddle search and vibrations, and single points in four functionals, in PySCF (27 atoms): 17,626 s on 8 vCPUs (AMD EPYC).", "ωB97X-D3(BJ) descents from a saddle, in PySCF (27 atoms): 4,859 s on 8 vCPUs (Intel Xeon).", "ωB97X-D3(BJ) relaxation of a complex, its vibrations, and single points in four functionals, in PySCF (27 atoms): 5,358 s on 8 vCPUs (AMD EPYC)."]}